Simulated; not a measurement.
{"formula": "Y3Ni2Sn2", "space_group": "Immm", "property": "Bader charges", "method": {"name": "r²SCAN, with Bader's analysis of the density", "program": "our DFT code", "known_error": "In our tests on over 100 crystals, our DFT code's and VASP's mean charges of an element differed by 0.01 e in the median, and by about 0.3 e at most, in perchlorates, where our DFT code's match a calculation with all the electrons."}, "notes": ["Sites are numbered by element in the order of the structure's list, and are given only where an element's atoms differ by 0.05 e or more.", "A Bader charge is not an oxidation state: in a salt it's usually smaller, and in an alloy it also counts how the atoms share the space.", "Our own script averages the atoms' charges, and gives any maximum of the density on a bond between two like atoms of a non-metal or metalloid to those atoms.", "Electrons between the atoms, as in an electride, count as an atom's unless the density has a maximum there.", "The values leave out spin–orbit coupling."], "caution": "The crystal's structure or ground state is in some doubt; see the notes after the results.", "structure": {"cell": {"a": 4.389, "b": 4.224, "c": 17.649}, "sites": [["Y", "2a", 0, 0, 0], ["Y", "4j", 0.5, 0, 0.1731], ["Ni", "4i", 0, 0, 0.4372], ["Sn", "4j", 0.5, 0, 0.357]], "relaxed_in": "r²SCAN", "starting_structure": "a guess, made by putting other elements into a known structure and scaling its cell"}, "values": {"mean_charges_e": {"Y": 1.64, "Ni": -0.97, "Sn": -1.49}, "charges_of_unlike_sites_e": {"Y1": 1.73, "Y2": 1.59}, "mean_basin_volumes_Å3": {"Y": 17.3, "Ni": 20.7, "Sn": 35.2}}, "ground_state": {"method": "r²SCAN", "program": "our DFT code", "energy_above_hull_meV_per_atom": 78, "magnetic_order": "antiferromagnetic"}, "notes_on_the_results": {"notes": ["The remaining notes are on the crystal's structure and ground state.", "Only some starts reach its moments, and DFT often gives such a metal moments that the real one lacks, so this one's may not be real."]}, "run_times": {"this_property": ["Our DFT code, r²SCAN single point with Bader charges (14 atoms, 256 k-points, spin-polarised): 75 s on 16 vCPUs (Intel Xeon)."]}}